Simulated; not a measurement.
{"series": "Ordered monolayers: R–NH₂ → RNH₂*; bare Nb(110); 4.34 molecules per nm²", "what_changes": "the tail", "about": "These values are gathered from the members' own records, and the series may have further members that aren't given here. A pair of members is compared in the methods that have both. The methods disagree on it if two put it in opposite orders, each by more than any stated margin, and it's otherwise too close to tell if one is within that margin. Signs are counted likewise. A percentage is null where the mean size is within the margin. Agreement between methods doesn't show that they're right.", "quantities": [{"quantity": "the energy of the equation, per molecule, in eV", "methods_and_checks": ["Plane-wave PAW DFT in VASP 6.6.1, at 0 K with no vibrations. rev-vdW-DF2 relaxed the structures, and r²SCAN+rVV10, optB88-vdW and BEEF-vdW are single points on those. These calculations missed our marks against measured monolayers, as their changes of work function are off by 69 to 87%, mostly too negative, and their energies are unchecked. A second, harder search of 55 random layers found a packing over 0.1 eV lower for 3 of them, by up to 0.3 eV (16%). It moved their changes of work function, which depend strongly on the packing, by about 0.14 eV (12%) on average, and by up to 1.6 eV."], "members": [{"member": "R = butyl", "rev-vdW-DF2": -1.21, "r²SCAN+rVV10": -1.27, "optB88-vdW": -1.34, "BEEF-vdW": -0.94}, {"member": "R = octyl", "rev-vdW-DF2": -1.51, "r²SCAN+rVV10": -1.56, "optB88-vdW": -1.77, "BEEF-vdW": -1.24}, {"member": "R = dodecyl", "rev-vdW-DF2": -1.84, "r²SCAN+rVV10": -1.9, "optB88-vdW": -2.24, "BEEF-vdW": -1.51}, {"member": "R = octadecyl", "rev-vdW-DF2": -2.25, "r²SCAN+rVV10": -2.31, "optB88-vdW": -2.88, "BEEF-vdW": -1.71}], "agreement": {"margin": 0.1, "all methods": {"on_each_member's_sign": {"agree": 4, "disagree": 0}, "on_each_pair's_order": {"agree": 6, "disagree": 0}}, "r²SCAN+rVV10 against rev-vdW-DF2": {"on_each_member's_sign": {"agree": 4, "disagree": 0}, "on_each_pair's_order": {"agree": 6, "disagree": 0}, "mean_difference": -0.0575, "mean_absolute_difference_as_percent_of_the_mean_size": 3.4, "mean_absolute_difference_in_changes_between_members_as_percent_of_their_mean_size": 0.9}, "optB88-vdW against rev-vdW-DF2": {"on_each_member's_sign": {"agree": 4, "disagree": 0}, "on_each_pair's_order": {"agree": 6, "disagree": 0}, "mean_difference": -0.355, "mean_absolute_difference_as_percent_of_the_mean_size": 20.9, "mean_absolute_difference_in_changes_between_members_as_percent_of_their_mean_size": 47.5}, "BEEF-vdW against rev-vdW-DF2": {"on_each_member's_sign": {"agree": 4, "disagree": 0}, "on_each_pair's_order": {"agree": 6, "disagree": 0}, "mean_difference": 0.353, "mean_absolute_difference_as_percent_of_the_mean_size": 20.7, "mean_absolute_difference_in_changes_between_members_as_percent_of_their_mean_size": 25.2}}}, {"quantity": "the change of work function, in eV", "methods_and_checks": ["Plane-wave PAW DFT in VASP 6.6.1, at 0 K with no vibrations. rev-vdW-DF2 relaxed the structures, and r²SCAN+rVV10, optB88-vdW and BEEF-vdW are single points on those. These calculations missed our marks against measured monolayers, as their changes of work function are off by 69 to 87%, mostly too negative, and their energies are unchecked. A second, harder search of 55 random layers found a packing over 0.1 eV lower for 3 of them, by up to 0.3 eV (16%). It moved their changes of work function, which depend strongly on the packing, by about 0.14 eV (12%) on average, and by up to 1.6 eV."], "members": [{"member": "R = butyl", "rev-vdW-DF2": -2.48, "r²SCAN+rVV10": -2.65, "optB88-vdW": -2.48, "BEEF-vdW": -2.44}, {"member": "R = octyl", "rev-vdW-DF2": -2.58, "r²SCAN+rVV10": -2.78, "optB88-vdW": -2.58, "BEEF-vdW": -2.54}, {"member": "R = dodecyl", "rev-vdW-DF2": -2.61, "r²SCAN+rVV10": -2.81, "optB88-vdW": -2.62, "BEEF-vdW": -2.58}, {"member": "R = octadecyl", "rev-vdW-DF2": -2.63, "r²SCAN+rVV10": -2.8, "optB88-vdW": -2.63, "BEEF-vdW": -2.6}], "agreement": {"margin": 0.3, "all methods": {"on_each_member's_sign": {"agree": 4, "disagree": 0}, "on_each_pair's_order": {"agree": 0, "disagree": 0, "too_close_to_tell": 6}}, "r²SCAN+rVV10 against rev-vdW-DF2": {"on_each_member's_sign": {"agree": 4, "disagree": 0}, "on_each_pair's_order": {"agree": 0, "disagree": 0, "too_close_to_tell": 6}, "mean_difference": -0.185, "mean_absolute_difference_as_percent_of_the_mean_size": 7.2, "mean_absolute_difference_in_changes_between_members_as_percent_of_their_mean_size": null}, "optB88-vdW against rev-vdW-DF2": {"on_each_member's_sign": {"agree": 4, "disagree": 0}, "on_each_pair's_order": {"agree": 0, "disagree": 0, "too_close_to_tell": 6}, "mean_difference": -0.0025, "mean_absolute_difference_as_percent_of_the_mean_size": 0.1, "mean_absolute_difference_in_changes_between_members_as_percent_of_their_mean_size": null}, "BEEF-vdW against rev-vdW-DF2": {"on_each_member's_sign": {"agree": 4, "disagree": 0}, "on_each_pair's_order": {"agree": 0, "disagree": 0, "too_close_to_tell": 6}, "mean_difference": 0.035, "mean_absolute_difference_as_percent_of_the_mean_size": 1.4, "mean_absolute_difference_in_changes_between_members_as_percent_of_their_mean_size": null}}}]}